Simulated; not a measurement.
{"interface": "coincidence interface of Al-terminated θ-CuAl2(001) with TiN(001)", "series": ["Clean interfaces of Al-terminated θ-CuAl2(001) with liners and caps", "Clean interfaces of conductors with TiN(001)"], "method": "Plane-wave PAW r²SCAN in our DFT code, at 0 K, with a smooth cutoff centred on 510 eV. The cell is a superlattice of 136 atoms and 72 Å², with no vacuum. The wire, CuAl2, has its own lattice, and its partner is strained to fit. The atoms and the period were relaxed with 3×3 k-points in the plane and 0.25 eV of Gaussian smearing. The works are from single points with 5×5 k-points and 0.2 eV, extrapolated to no smearing, each with a search for lower electronic states, magnetic ones included. The superlattice's k-points are staggered along z on purpose, for which our DFT code can warn of an asymmetric mesh. A parted cell has 13 Å of vacuum and a dipole correction, and was shaken and relaxed, with the atoms at the superlattice's second interface held. No reconstruction of a bare face was searched for. r²SCAN+rVV10, PBEsol and RPBE are single points on those structures, scaled to their own volumes of CuAl2.", "search": "The learned potentials PET-MAD-XS and PET-MAD proposed forms of a slab, in three independent searches. They made 84 relaxations and 176 short anneals, over translations of one crystal and over the number of CuAl2 formula units at the interface. DFT's low forms then had 4 anneals of 20 ps on another learned potential. The orientation and the partner's termination were chosen, and not searched. The interface was kept sharp, so mixing and reaction weren't tried. The wire's termination was chosen too, and it kept its formula, though a real interface may be richer in one of its elements. r²SCAN relaxed 6 of the forms. The lowest (on the finer mesh, where several were close), or a more symmetric one within 0.03 eV of it, was closed into the superlattice, whose second interface is as cut. That was relaxed again when shaken. Nothing there was over 0.05 eV lower.", "known_errors": "On the same structures of nine interfaces with small repeats and no magnetic metal, two of them with compound wires, VASP's r²SCAN (with rVV10 for one), on other k-points, gave works of separation within 0.05 J/m², and within 1.4%, of our DFT code's. In 12 interfaces with elemental wires that were drawn at random, and in five on SiO2, further anneals of twice the length, from another seed, found no form over 0.05 eV lower. No conductor's thickness was tested. A real liner is often amorphous, off its formula, oxidised or mixed with the wire, and a small cell has no widely spaced misfit dislocations.", "lab_check": "This sort missed its lab check, of works of adhesion. Differences between pairs were off by 1.35 J/m², or 143% of their measured size. Ours was the weakest of the one to three interfaces that we calculated for a pair. Those are at 0 K, and their bare faces can be far more reactive than real ones, while most measurements were made hot.", "works": {"about": "The work of adhesion parts the two materials, and leaves a perfect face of CuAl2, for which any atoms come from or go to its bulk. Where the interface had moved the partner's atoms far, its face was also relaxed as cut, and the lower one counts. The work of separation leaves each face with the atoms that it had at the interface, in the nearest minimum, which needn't be their lowest. The last work parts the wire itself, and leaves its 12 nearest atoms in the cell on the partner, in the nearest minimum. The cut just behind its first, partial layer wasn't tried, and may be weaker.", "work_of_adhesion_J_m2": {"r²SCAN": 1.68, "r²SCAN+rVV10": 2.11, "PBEsol": 1.88, "RPBE": 1.25}, "work_of_separation_J_m2": {"r²SCAN": 1.68, "r²SCAN+rVV10": 2.11, "PBEsol": 1.88, "RPBE": 1.25}, "work_of_parting_within_the_wire_J_m2": {"r²SCAN": 2.53, "r²SCAN+rVV10": 2.92, "PBEsol": 2.68, "RPBE": 2.0}, "weaker_cut_by_the_works_of_separation_and_of_parting": {"between the materials": ["r²SCAN", "r²SCAN+rVV10", "PBEsol", "RPBE"]}}, "r²SCAN": {"surface_cells_of_wire_and_partner": [1, 4], "angle_between_their_shortest_lattice_vectors_deg": 0.0, "wire_strain_percent": 0, "partner_principal_strains_percent": [0.3, 0.3], "wire_thickness_A": 15.1, "partner_thickness_A": 8.5, "wire_atoms_in_a_full_layer": 12, "wire_atoms_added_at_the_interface": 0, "wires_outer_layers": [{"atoms": 8, "spacing_from_the_partners_first_layer_A": 2.02}, {"atoms": 4, "spacing_from_the_partners_first_layer_A": 3.23}], "pairs_across_the_interface": {"Al-N": {"shortest_A": 1.96, "within_2.3_A": {"pairs_per_nm2": 11.1, "mean_A": 1.96}}, "Al-Ti": {"shortest_A": 2.92, "within_3.37_A": {"pairs_per_nm2": 44.4, "mean_A": 2.97}}, "Cu-N": {"shortest_A": 3.82}, "Cu-Ti": {"shortest_A": 3.28, "within_3.5_A": {"pairs_per_nm2": 5.6, "mean_A": 3.28}}}, "layers": {"the wire's first layer": {"Al": {"atoms": 8, "bader_charge_e": 1.38, "range_of_heights_A": 0.0}}, "the wire's second layer": {"Cu": {"atoms": 4, "bader_charge_e": -2.51, "range_of_heights_A": 0.0}}, "the partner's first layer": {"N": {"atoms": 8, "bader_charge_e": -2.13, "range_of_heights_A": 0.0}, "Ti": {"atoms": 8, "bader_charge_e": 1.67, "range_of_heights_A": 0.0}}, "the wire's middle": {"Al": {"atoms": 16, "bader_charge_e": 1.07}, "Cu": {"atoms": 4, "bader_charge_e": -2.12}}, "the partner's middle": {"N": {"atoms": 16, "bader_charge_e": -1.82}, "Ti": {"atoms": 16, "bader_charge_e": 1.81}}}, "work_functions_of_the_bare_faces_eV": {"wire": 3.95, "partner, as strained": 2.78}, "with_more_or_fewer_of_the_wires_atoms": {"about": "These are on the relaxations' mesh, with atoms taken from or given to bulk CuAl2. The search's slabs have only about 8 Å of the wire, with a free face, and could slide and rebuild.", "lowest_slab_found_by_atoms_added_eV": {"-3": 2.06, "0": 0.0, "+3": 1.87, "+6": 1.64, "+12": 1.48}}}, "structure": {"about": "The superlattice's repeat, relaxed in r²SCAN, in Å. The interface is at z = 11.80, with the wire below it, and x is the wire's [010].", "cell": [[6.001, 0.0, 0.0], [0.0, 6.001, 0.0], [0.0, 0.0, 23.593]], "atoms": ["Al 3.960 5.044 1.021", "Al 2.044 0.959 1.021", "Al 0.960 3.960 1.021", "Al 5.044 2.044 1.021", "Cu 0.002 0.001 2.227", "Cu 3.002 3.002 2.227", "Al 0.967 2.036 3.425", "Al 5.037 3.967 3.425", "Al 3.968 0.967 3.425", "Al 2.037 5.036 3.425", "Cu 3.002 3.002 4.638", "Cu 0.002 0.001 4.638", "Al 3.961 5.043 5.834", "Al 2.043 0.960 5.834", "Al 0.961 3.961 5.834", "Al 5.043 2.043 5.834", "Cu 0.002 0.001 7.068", "Cu 3.002 3.002 7.068", "Al 0.947 2.057 8.164", "Al 5.057 3.947 8.164", "Al 3.947 0.946 8.164", "Al 2.057 5.057 8.164", "Cu 3.002 3.002 9.579", "Cu 0.002 0.001 9.579", "Al 4.454 4.550 10.788", "Al 1.550 1.453 10.788", "Al 1.453 4.453 10.788", "Al 4.551 1.550 10.788", "N 1.501 4.501 12.751", "N 1.503 1.500 12.751", "N 4.503 1.503 12.751", "N 4.501 4.503 12.751", "Ti 3.002 0.001 12.858", "Ti 0.002 3.002 12.858", "Ti 3.002 3.002 12.863", "Ti 0.002 0.001 12.863", "Ti 1.501 4.501 14.880", "Ti 1.503 1.501 14.880", "Ti 4.503 1.502 14.880", "Ti 4.501 4.503 14.880", "N 0.002 3.002 14.900", "N 3.002 0.001 14.900", "N 0.002 0.001 14.901", "N 3.002 3.002 14.901", "Ti 0.002 3.002 17.004", "Ti 3.002 0.001 17.004", "Ti 0.002 0.001 17.005", "Ti 3.002 3.002 17.005", "N 4.501 1.500 17.041", "N 4.504 4.500 17.041", "N 1.504 4.503 17.041", "N 1.500 1.503 17.041", "N 3.002 0.001 19.076", "N 0.002 3.002 19.076", "N 3.002 3.002 19.098", "N 0.002 0.001 19.098", "Ti 4.493 1.492 19.114", "Ti 4.511 4.493 19.114", "Ti 1.511 4.511 19.114", "Ti 1.493 1.511 19.114", "Cu 0.002 0.001 21.013", "Cu 3.002 3.002 21.013", "Al 0.997 2.007 22.212", "Al 5.007 3.997 22.212", "Al 3.997 0.996 22.212", "Al 2.007 5.007 22.212", "Cu 3.002 3.002 23.421", "Cu 0.002 0.001 23.421"]}, "run_times": ["search for the interface's forms with the learned potentials PET-MAD-XS and PET-MAD, 3 runs (112 atoms): 498 to 1,250 s each on 16 vCPUs (AMD EPYC, Intel Xeon).", "r²SCAN relaxation of a bulk crystal, in our DFT code, 2 runs (8 to 12 atoms): 11 to 33 s each on 8 vCPUs (AMD EPYC).", "r²SCAN relaxation, in our DFT code, 7 runs (109 to 136 atoms): 36 to 266 s each on 16 vCPUs (AMD EPYC).", "r²SCAN relaxation, in our DFT code, 5 runs (112 to 136 atoms): 10 to 15 s each on one H200.", "anneals by molecular dynamics, and relaxations with a learned potential, and not DFT (112 atoms): 402 s on one shared H100.", "search for the second interface's translation with the learned potential PET-MAD (136 atoms): 31 s on 8 vCPUs (AMD EPYC).", "r²SCAN single point, in our DFT code, 4 runs (136 atoms): 35 to 42 s each on one H200.", "r²SCAN+rVV10 relaxation of a bulk crystal, in our DFT code (12 atoms): 50 s on 8 vCPUs (AMD EPYC).", "r²SCAN+rVV10 single point, in our DFT code, 4 runs (136 atoms): 30 to 49 s each on one H200.", "PBEsol relaxation of a bulk crystal, in our DFT code (12 atoms): 35 s on 8 vCPUs (AMD EPYC).", "PBEsol single point, in our DFT code, 4 runs (136 atoms): 20 to 23 s each on one H200.", "RPBE relaxation of a bulk crystal, in our DFT code (12 atoms): 38 s on 8 vCPUs (AMD EPYC).", "RPBE single point, in our DFT code, 4 runs (136 atoms): 18 to 34 s each on one H200."]}